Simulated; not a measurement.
{"formula": "Y6Ni2Ge", "space_group": "Immm", "property": "orbital make-up of the electronic states", "method": {"name": "r²SCAN, with Löwdin's projections of the states", "program": "our DFT code", "known_error": "In our tests on 61 crystals, our DFT code and VASP agreed within 0.05 eV on a centre and 1 point on a share nine times in ten, but another choice of orbitals often changes a share by 10 to 60% of itself, and typically moves a centre by 0.1 eV, or by 0.3 for an early metal's d and 0.7 for a metal's p."}, "notes": ["Our DFT code projects the states on free atoms' orbitals, made orthogonal by Löwdin's method, and our own script averages over energy, so counts and shares are approximate.", "A shell's centre is the mean energy of the middle 80% of its filled states, over all its element's atoms, and its marks are the means around their 10% and 90% points. Its count includes its share of the bonds, so a formally empty shell has one too.", "Energies are from the Fermi level, and states are counted down to −12 eV, or −17 for Y 4d, Ge 4s and Ge 4p. A shell may have gaps between its marks, so its centre is a mean and needn't be a level. Weight in a distant band can pull a mark far out, and the centre too.", "Densities of states are of both spins, and are converged to about 5%, except beside narrow peaks and in dips. Those at the Fermi level are averaged over about 0.1 eV, so beside a steep edge they take in its tail.", "The rest of the states lies in shells that aren't named, such as most elements' outer s, or in no orbital, as between the atoms. Most metals' empty p shells aren't projected on, so their neighbours' counts and shares take in part of that weight.", "The d shell of Y is wide enough to take in part of the neighbours' states, so its weight in the filled states and at the Fermi level can be too high."], "caution": "The crystal's structure or ground state is in some doubt; see the notes after the results.", "structure": {"cell": {"a": 9.267, "b": 9.698, "c": 9.922}, "sites": [["Y", "8l", 0, 0.3058, 0.2325], ["Y", "8m", 0.1891, 0, 0.1712], ["Y", "8n", 0.2835, 0.3217, 0], ["Ni", "4g", 0, 0.1545, 0], ["Ni", "4i", 0, 0, 0.3804], ["Ge", "2b", 0, 0.5, 0.5], ["Ge", "2d", 0.5, 0, 0.5]], "relaxed_in": "r²SCAN", "starting_structure": "a guess, made by putting other elements into a known structure and scaling its cell"}, "values": {"filled_shells": {"Y 4d": {"electrons_per_atom": 2.1, "centre_eV": -1.64, "lower_mark_eV": -3.5, "upper_mark_eV": -0.2}, "Ni 3d": {"electrons_per_atom": 8.9, "centre_eV": -2.1, "lower_mark_eV": -2.7, "upper_mark_eV": -1.3}, "Ge 4s": {"electrons_per_atom": 1.4, "centre_eV": -8.56, "lower_mark_eV": -8.8, "upper_mark_eV": -6.6}, "Ge 4p": {"electrons_per_atom": 3.2, "centre_eV": -2.41, "lower_mark_eV": -3.7, "upper_mark_eV": -1.1}}, "states_at_the_fermi_level_per_eV_per_atom": 0.92, "mean_states_per_eV_per_atom_in_ranges_from_the_fermi_level": {"−1.5 to 0 eV": 0.76, "−0.3 to 0 eV": 0.82, "0 to 0.3 eV": 0.78, "0 to 1.5 eV": 1.17}, "shares_at_the_fermi_level_percent": {"Y 4d": 69, "Ni 3d": 13, "Ge 4p": 3, "the rest": 15}, "states_at_the_fermi_level_per_eV_per_atom_of_its_element": {"Y 4d": 0.95, "Ni 3d": 0.54, "Ge 4s": 0.03, "Ge 4p": 0.28}}, "ground_state": {"method": "r²SCAN", "program": "our DFT code", "energy_above_hull_meV_per_atom": 65, "magnetic_order": "ferromagnetic", "kind_of_order_is_decided_in_this_method": false}, "notes_on_the_results": {"notes": ["Within 1.5 eV of the Fermi level the density of states, per eV and atom and averaged over about 0.1 eV, is highest (1.65) at +1.00 eV. Within 1.5 eV of the Fermi level it is lowest (0.57) at −0.80 eV.", "The remaining notes are on the crystal's structure and ground state.", "The magnetic order is undecided, since the lowest states are too close to rank with confidence. DFT often gives a metal weak moments that the real one lacks, so this one's may not be real."]}, "run_times": {"this_property": ["Our DFT code, r²SCAN single point with density of states (18 atoms, 6×6×6 k-mesh, 10×10×10 k-mesh for the density of states, spin-polarised): 5.5 min on 16 vCPUs (Intel Xeon)."]}}